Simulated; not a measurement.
{"formula": "Ra2NBr", "space_group": "R-3m", "property": "orbital make-up of the electronic states", "method": {"name": "r²SCAN+rVV10, with Löwdin's projections of the states", "program": "our DFT code", "known_error": "In our tests on 61 crystals, our DFT code and VASP agreed within 0.05 eV on a centre and 1 point on a share nine times in ten, but another choice of orbitals often changes a share by 10 to 60% of itself, and typically moves a centre by 0.1 eV, or by 0.3 for an early metal's d and 0.7 for a metal's p."}, "notes": ["Our DFT code projects the states on free atoms' orbitals, made orthogonal by Löwdin's method, and our own script averages over energy, so counts and shares are approximate.", "A shell's centre is the mean energy of the middle 80% of its filled states, over all its element's atoms, and its marks are the means around their 10% and 90% points. Its count includes its share of the bonds, so a formally empty shell has one too.", "What a shell has below the lowest energy that is counted, as in the 2s bands of N, O and F, is left out, so its count can be short.", "Energies are from the valence-band top, and states are counted down to −12 eV. A shell may have gaps between its marks, so its centre is a mean and needn't be a level. Weight in a distant band can pull a mark far out, and the centre too.", "The shares of the highest filled and the lowest empty state are means over any states that are degenerate with them. Those within 0.3 eV can differ, since a flatter band nearby can outweigh that state.", "The rest of the states lies in shells that aren't named, such as most elements' outer s, or in no orbital, as between the atoms. At the lowest empty state it is so large that the named shells are a poor description. Most metals' empty p shells aren't projected on, so their neighbours' counts and shares take in part of that weight.", "The empty d shell of Ra is projected on for the shares, and not for the counts.", "The d shell of Ra is wide enough to take in part of the neighbours' states, so its weight in the filled states can be too high.", "These states are calculated without spin–orbit coupling, which would split Br 4p.", "The remaining notes are on the crystal's structure and ground state.", "Nearly all the compounds of Ra from which the hull is built are copies of like elements' compounds, so a missing competing phase is likelier than usual."], "caution": "The crystal's structure or ground state is in some doubt; see the notes after the results.", "structure": {"cell": {"a": 4.217, "c": 24.556}, "sites": [["Ra", "6c", 0, 0, 0.2712], ["N", "3a", 0, 0, 0], ["Br", "3b", 0, 0, 0.5]], "relaxed_in": "r²SCAN+rVV10", "starting_structure": "a guess, made by putting other elements into another crystal's structure, with its cell estimated from like compounds, by learned potentials and a fit to DFT's volumes"}, "values": {"filled_shells": {"N 2p": {"electrons_per_atom": 4.8, "centre_eV": -0.61, "lower_mark_eV": -1.3, "upper_mark_eV": -0.2}, "Br 4p": {"electrons_per_atom": 5.8, "centre_eV": -4.25, "lower_mark_eV": -4.7, "upper_mark_eV": -3.7}}, "shares_within_0.3_eV_of_the_valence_band_top_percent": {"N 2p": 74, "Ra 6d": 17, "Br 4p": 1, "the rest": 8}, "shares_within_0.3_eV_of_the_conduction_band_bottom_percent": {"Ra 6d": 83, "N 2p": 1, "the rest": 16}, "shares_of_the_highest_filled_state_percent": {"N 2p": 77, "Ra 6d": 11, "Br 4p": 4, "the rest": 9}, "shares_of_the_lowest_empty_state_percent": {"Ra 6d": 6, "the rest": 94}}, "ground_state": {"method": "r²SCAN+rVV10", "program": "our DFT code", "energy_above_hull_meV_per_atom": 0, "magnetic_order": "none"}, "notes_on_the_results": {"notes": ["The remaining notes are on the crystal's structure and ground state.", "At its size, the gap in r²SCAN+rVV10 is typically 20 to 40% too narrow, by our tests, and can be under half the real one."]}, "run_times": {"this_property": ["Our DFT code, r²SCAN+rVV10 single point with density of states, 2 runs (4 atoms, 7×7×7 k-mesh, 15×15×15 k-mesh for the density of states): 15 to 25 s each on 16 vCPUs (Intel Xeon).", "Of these, the runs added for the analysis of the shells (methods run: r²SCAN+rVV10) used 4.0 vCPU-minutes.", "Of these, the runs added for the analysis of the band edges (methods run: r²SCAN+rVV10) used 6.7 vCPU-minutes.", "A calculation may also rest on runs that weren't added for it."]}}